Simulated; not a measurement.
{"reaction": "PtCl2(CO)2 + HN(CH3)2 → Pt(N(CH3)2)Cl(CO)2 + HCl", "what": "Protolysis in the gas: the N(CH3)2 of HN(CH3)2 takes the place of Cl on Pt, and that leaves with its H.", "about": "One reaction of two uncharged molecules in the gas. The first is a precursor for atomic layer or chemical vapour deposition, a fragment of one or the product of its earlier exchanges, and the other a co-reactant, etchant, by-product or radical that it may meet. Such reactions run where doses overlap, and are only analogues of those on a surface. The reaction was listed by rule, so the same pair may react faster in another way, and its molecules may never have been made. Each is taken as a monomer, though some, such as BH3 and many of Al's, dimerise. Formulas show which atoms are joined, and no multiple bonds.", "method": {"program": "PySCF 2.15.1, in Gaussian basis sets with density fitting. Elements beyond Kr have scalar-relativistic core potentials, and lighter ones no relativity.", "search": "The learned potential OrbMol-v2 searched each molecule's shapes, conformers and spins. It sought the path from random guesses with the bonds half made, and by drawing the free molecules together, and followed each saddle down on both sides. Isomers of one complex are taken to interconvert freely.", "structures": "The lowest few forms of each molecule and the lowest path's saddles were relaxed in ωB97X-D3(BJ), in def2-TZVP with def2-SVP on C and H. So were that path's intermediates, and the reactants' complex and the deepest one where the potential binds them by over 34 kJ/mol, in one whole spin. That functional also gave the harmonic vibrations (by finite differences), the dipoles, the Mayer bond orders and the Hirshfeld charges, whose free atoms are spherical, spin-restricted Hartree–Fock ones.", "energies": "Single points on those structures in def2-TZVPD, with no counterpoise correction. ωB97M-V is the main method, and each molecule has the spin that is lowest in it. Open shells are unrestricted, and so is a singlet saddle, pair's complex or molecule with a partly filled d shell, where ωB97X-D3(BJ) finds that lower. Those states were tested for stability only in that functional, from which the others start. The d⁰ molecules of Cr, Ru and Os were tested too, unless a doubt says otherwise, but are taken as open shells only where all four functionals prefer that by 8 kJ/mol or more, since exact exchange favours it. Other singlet molecules are restricted and untested. r²SCAN has no exact exchange, and usually puts barriers too low. Spin–orbit coupling is left out, but for the levels of free O, OH and halogen atoms, which are from separate first-order PBE0 runs in our DFT code.", "CCSD(T)": "On restricted Hartree–Fock orbitals with a frozen core, in def2-TZVPP, plus MP2's change on going to def2-QZVPP. It isn't extrapolated to a complete basis. Transition metals' outer s and p shells, and the d shells of Ga to Br and In to I, are correlated in these valence bases with no counterpoise correction, which overbinds their saddles and complexes (by up to 26 kJ/mol, or 39%, in a few tests in MP2).", "thermal_terms": "Ideal gases at 1 bar, of rigid rotors with unscaled harmonic vibrations, each in one conformer. The entropy of modes under about 100 cm⁻¹ is damped by Grimme's formula. All the methods share these terms.", "rates": "Transition-state theory from the free reactants over each saddle, with Eckart's tunnelling. That is in series with their meeting, as hard spheres 5 Å across, and with the products' parting, by detailed balance with such a meeting (or for a single product, with its falling apart at kT/h). They're forward rates, in the limit of high pressure, with any complex in a steady state. An error of 10 kJ/mol changes one eightfold at 300 °C. The shared entropies' error can be tenfold too, and isn't in the spread."}, "known_errors": ["Against measurements on small molecules, ωB97M-V missed three of our five marks. Its reaction enthalpies are off by 7 kJ/mol on average (8%) in 27 cases with no transition metal, which passed, and by 20 (24%) in 14 with one, which missed. Its 16 rates of abstraction are off threefold on average, which passed. Its 12 other rates are off twentyfold, and their changes between like cases by 106%, which missed. The worst are its only two of transition metals: Ti(NMe2)4 with NH3 is ten million times too slow, for no known reason, and Fe(CO)4 with H2, which changes spin, 20,000 times too fast. Its 20 activation energies are off by 7 kJ/mol (42%), which missed. In that order CCSD(T), which lacks that Ti case, is off by 6%, 16%, elevenfold, eightfold and 21%. Four more cases have no calculated rate. Nearly all the rates are of silanes and germanes, and none is of Mo, W, Ru, Rh or Ir, nor of an exchange between centres, a silylation, an addition to an oxo or a transfer of O.", "In 47 random cases with a rate, most of them small, a separate search from other random starts gave one over ten times higher in 1 (2%), by 300,000 times, and over ten times lower in 2.", "DFT refines only the potential's lowest saddle for a stage, unless that fails. "], "molecules": {"PtCl2(CO)2": {"spin": "singlet", "reacting_bonds": ["Pt–Cl 2.28 Å, order 0.81"], "charges_e": ["Pt +0.33"], "dipole_D": 5.68, "symmetry_number": 2}, "HN(CH3)2": {"spin": "singlet", "reacting_bonds": ["H–N 1.01 Å, order 0.98"], "dipole_D": 1.07, "symmetry_number": 1}, "Pt(N(CH3)2)Cl(CO)2": {"spin": "singlet", "reacting_bonds": ["Pt–N 2.02 Å, order 0.70"], "charges_e": ["Pt +0.35"], "dipole_D": 3.55, "symmetry_number": 1}, "HCl": {"spin": "singlet", "reacting_bonds": ["H–Cl 1.28 Å, order 0.99"], "dipole_D": 1.26, "symmetry_number": 1}}, "reaction_enthalpy_at_298_K_kJ_mol": {"ωB97M-V": 81.2, "PW6B95-D3(BJ)": 84.3, "PBE0-D3(BJ)": 83.3, "r²SCAN-D4": 79.2, "CCSD(T)": 71.3, "range": "13.0 kJ/mol, 16% of their mean size", "signs": "agree"}, "of_which_zero_point_kJ_mol": -13.7, "reaction_entropy_at_298_K_J_mol_K": -25.9, "ωB97M-V_reaction_free_energy_at_1_bar_kJ_mol": {"100 °C": 91.2, "200 °C": 94.1, "300 °C": 96.8, "400 °C": 99.5}, "paths": [{"whole_spin": "singlet", "tries": 88, "path": "The lowest found. A lower one may exist.", "stages": [{"no_barrier": "On the potential the free products can fall together into the reactants' complex with no barrier. ωB97X-D3(BJ) single points at 19 places on that approach, from +8 to -106 kJ/mol over those molecules in their lowest spins, show none over 4 kJ/mol, though one between two of them wouldn't show, and that functional and basis tend to bind more than ωB97M-V does."}], "lowest_complexes_found": [{"what": "the reactants' complex", "enthalpy_over_the_free_reactants_at_298_K_kJ_mol": {"ωB97M-V": -29.4, "PW6B95-D3(BJ)": -25.0, "PBE0-D3(BJ)": -29.9, "r²SCAN-D4": -31.9, "range": "6.9 kJ/mol, 24% of their mean size", "signs": "agree"}, "entropy_at_298_K_J_mol_K": -153.8, "parting": ["Pt–Cl 2.31 Å, order 0.76", "H–N 1.01 Å, order 0.95"], "forming": ["Pt–N 2.71 Å, order 0.04", "H–Cl 2.98 Å, order 0.00"], "charge_on_the_first_reactants_atoms_e": -0.04}]}], "rates": {"no_saddle": "The methods enter only by the reaction's free energy, so their agreement says nothing of the rate's error.", "°C": [100, 200, 300, 400], "log10_rate_constant_cm3_per_molecule_and_s": {"ωB97M-V": [-22.2, -19.8, -18.1, -17.0], "PW6B95-D3(BJ)": [-22.6, -20.1, -18.4, -17.2], "PBE0-D3(BJ)": [-22.5, -20.0, -18.3, -17.2], "r²SCAN-D4": [-21.9, -19.5, -18.0, -16.8], "CCSD(T)": [-20.8, -18.7, -17.2, -16.2], "range": [1.8, 1.4, 1.2, 1.0]}, "ωB97M-V_log10_chance_per_collision": [-12.7, -10.3, -8.8, -7.7], "ωB97M-V_limited_at_300_°C_by": "the products' parting, so this is only a ceiling, and the need to line up can make the real rate far lower"}, "run_times": ["search over shapes, conformers and spins, with the learned potential OrbMol-v2, 4 runs (2 to 15 atoms): 10 to 67 s each on 4 vCPUs (AMD EPYC, Intel Xeon).", "ωB97X-D3(BJ) relaxations and vibrations, and single points in four functionals, in PySCF (7 atoms): 2,332 s on 16 vCPUs (AMD EPYC).", "ωB97X-D3(BJ) relaxations and vibrations, and single points in four functionals, in PySCF, 2 runs (2 to 10 atoms): 8 to 95 s each on 4 vCPUs (AMD EPYC).", "ωB97X-D3(BJ) relaxations and vibrations, and single points in four functionals, in PySCF (15 atoms): 3,401 s on 8 vCPUs (AMD EPYC).", "search for a reaction's path, with the learned potential OrbMol-v2 (17 atoms): 688 s on 16 vCPUs (AMD EPYC).", "ωB97X-D3(BJ) single points along a path, in PySCF (17 atoms): 734 s on 16 vCPUs (Intel Xeon).", "ωB97X-D3(BJ) relaxation of a complex, its vibrations, and single points in four functionals, in PySCF (17 atoms): 1,738 s on 16 vCPUs (AMD EPYC).", "CCSD(T) in a triple-zeta basis, and MP2 in that and a quadruple-zeta one, in PySCF (7 atoms): 822 s on 16 vCPUs (AMD EPYC).", "CCSD(T) in a triple-zeta basis, and MP2 in that and a quadruple-zeta one, in PySCF, 2 runs (2 to 10 atoms): 4 to 91 s each on 4 vCPUs (AMD EPYC).", "CCSD(T) in a triple-zeta basis, and MP2 in that and a quadruple-zeta one, in PySCF (15 atoms): 3,531 s on 32 vCPUs (AMD EPYC)."]}